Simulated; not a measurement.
{"series": "Local modes of C_Si–v_Si(-1) across hosts", "what_changes": "the host", "about": "These values are gathered from the members' own records, and the series may have further members that aren't given here. A pair of members is compared in the methods that have both. The methods disagree on it if two put it in opposite orders, each by more than any stated margin, and it's otherwise too close to tell if one is within that margin. Signs are counted likewise. A percentage is null where the mean size is within the margin. Agreement between methods doesn't show that they're right.", "quantities": [{"quantity": "the harmonic wavenumber of the highest local vibrational mode of the defect's light atoms and their neighbours, in cm⁻¹", "methods_and_checks": ["Plane-wave PAW DFT in VASP, by finite displacements, in cells of 64 to 224 sites. Each method relaxes the defect itself, on one fixed lattice. A mode counts as local only outside the host's phonon bands, so a defect with none may still vibrate faster than one whose mode lies in a gap between them. Another method's value is for the mode that is highest in r²SCAN, though it may not be that method's own highest. It's r²SCAN's value times their ratio, which may be from a smaller cell or fewer k-points. A small v is a vacancy. For modes of heavier atoms, r²SCAN passed a check against 45 measured lines in semiconductors, with none in an oxide. It found no mode for one. Its harmonic values of the rest were 2.0% off on average and 9% at worst, and its changes between defects in one host were 8% off, with the right sign in 269 of the 270 that were over 3%. HSE06 was about 2% off, and PBEsol and RPBE 3 to 4% too low."], "members": [{"member": "3C-SiC", "note": "In r²SCAN it lies in the gap between the host's phonon bands, from 644 to 743 cm⁻¹. It's mostly a motion of the atoms about the light ones.", "r²SCAN": 699.0, "HSE06": 724.0, "PBEsol": 710.0, "RPBE": 708.0}, {"member": "4H-SiC", "note": "In r²SCAN it lies in the gap between the host's phonon bands, from 627 to 740 cm⁻¹. It's mostly a motion of the atoms about the light ones. Its spin is undecided.", "r²SCAN": 701.0, "HSE06": 723.0, "PBEsol": 707.0, "RPBE": 707.0}, {"member": "SiGe, ordered as zinc blende (the real alloy is random)", "note": "In r²SCAN it lies 26% above the host's phonon bands. The light atom with the largest share is C (93%), which is nearest to Ge at 2.10 Å and Ge at 2.11 Å. Its spin is undecided. A small gap between its levels may soften it.", "r²SCAN": 522.0, "HSE06": 543.0, "PBEsol": 518.0, "RPBE": 519.0}, {"member": "silicon", "note": "In r²SCAN it lies 51% above the host's phonon bands. The light atom with the largest share is C (81%), which is nearest to Si at 1.86 Å and Si at 1.86 Å.", "r²SCAN": 785.0, "HSE06": 803.0}], "agreement": {"margin": 10.0, "all methods": {"on_each_member's_sign": {"agree": 4, "disagree": 0}, "on_each_pair's_order": {"agree": 5, "disagree": 0, "too_close_to_tell": 1}}, "HSE06 against r²SCAN": {"on_each_member's_sign": {"agree": 4, "disagree": 0}, "on_each_pair's_order": {"agree": 5, "disagree": 0, "too_close_to_tell": 1}, "mean_difference": 21.5, "mean_absolute_difference_as_percent_of_the_mean_size": 3.2, "mean_absolute_difference_in_changes_between_members_as_percent_of_their_mean_size": 2.8}, "PBEsol against r²SCAN": {"on_each_member's_sign": {"agree": 3, "disagree": 0}, "on_each_pair's_order": {"agree": 2, "disagree": 0, "too_close_to_tell": 1}, "mean_difference": 4.33, "mean_absolute_difference_as_percent_of_the_mean_size": 1.1, "mean_absolute_difference_in_changes_between_members_as_percent_of_their_mean_size": 8.4}, "RPBE against r²SCAN": {"on_each_member's_sign": {"agree": 3, "disagree": 0}, "on_each_pair's_order": {"agree": 2, "disagree": 0, "too_close_to_tell": 1}, "mean_difference": 4.0, "mean_absolute_difference_as_percent_of_the_mean_size": 0.9, "mean_absolute_difference_in_changes_between_members_as_percent_of_their_mean_size": 6.7}}}]}